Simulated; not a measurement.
{"formula": "Y3Mg3NiPt2", "space_group": "P-62m", "property": "plasma frequency and Fermi velocity", "method": {"name": "r²SCAN", "program": "The DFT code and BoltzTraP2 26.3.1", "known_error": "In our tests on 28 metals, its plasma frequencies missed the measured ones by 13% in the median and were mostly too high, most of all in the magnets Fe and FeSn, at 1.7 and 2.6 times the measured."}, "notes": ["BoltzTraP2 interpolated the bands from 252 irreducible k-points. The sums over the Fermi surface are at 300 K, without spin–orbit coupling. The plasma frequency is Drude's, unscreened. All electrons are taken to have one mean free path λ, which isn't calculated. Correlations that make electrons heavier are left out."], "values": {"plasma_frequency_eV": 3.29, "rms_fermi_velocity_1e5_m_per_s": 3.12, "resistivity_times_mean_free_path_1e-16_ohm_m2": 16.4, "lowest_plasma_frequency_eV": 2.62, "highest_plasma_frequency_eV": 4.34, "resistivity_times_mean_free_path_along_best_axis_1e-16_ohm_m2": 9.31, "resistivity_times_mean_free_path_along_worst_axis_1e-16_ohm_m2": 26.4}, "structure": {"cell": {"a": 7.364, "c": 3.993}, "sites": [["Y", "3f", 0.4097, 0, 0], ["Mg", "3g", 0.7603, 0, 0.5], ["Ni", "1a", 0, 0, 0], ["Pt", "2d", "1/3", "2/3", 0.5]], "relaxed_in": "r²SCAN", "starting_structure": "a guess, made by putting other elements into another crystal's structure, and relaxing or resizing it with learned potentials"}, "ground_state": {"method": "r²SCAN", "program": "dft", "energy_above_hull_meV_per_atom": 13, "magnetic_order": "none"}, "notes_on_the_results": {"notes": ["The plasma frequency is 2.62 eV in the ab plane and 4.34 along c, with a root mean square of 3.29. On their own k-mesh, these sums have 0.89 states per eV and atom at the Fermi level.", "The resistivity times λ is 26.4 × 10⁻¹⁶ Ω m² in the ab plane and 9.31 along c, with a harmonic mean of 16.4."]}, "run_times": {"this_property": ["r²SCAN single point with band energies, 2 runs (9 atoms, 270 k-points): 27 s (bands at 56 k-points) and 35 s (bands at 108 k-points) on 4 vCPUs (AMD EPYC).", "r²SCAN single point with band energies, 3 runs (9 atoms, 270 k-points): from 11 s (bands at 320 k-points) to 22 s (bands at 252 k-points) on 16 vCPUs (AMD EPYC), summing to 53 s.", "BoltzTraP2, band interpolation and Boltzmann transport, 3 runs (9 atoms, 7 bands): from 5 s (252 irreducible k-points) to 7 s (108 irreducible k-points) on 4 vCPUs, summing to 18 s.", "Together these used 19 vCPU-minutes."]}}